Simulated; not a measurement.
{"material": "P6₃/mmc C(0001) on R-3 CaPtF₆(01-12)", "family": "metals on semiconductors and insulators", "design": {"substrate": "CaPtF6", "film": "C P6_3/mmc", "fit": 1}, "method": "One abrupt interface between two stoichiometric slabs in vacuum, at 0 K, with the film strained to the substrate. Indices are on the axes of each space group's standard setting. Each crystal was relaxed beforehand in r²SCAN+rVV10 in VASP. The learned potential PET-MAD ranked its faces and endings, and with D3 chose the arrangement, and but for magnetic metals and some other magnets set the film's thinning and inner displacements and each slab's far face, which DFT holds as they are. r²SCAN+rVV10 in our DFT code (PAW, 480 eV, dipole correction) relaxed up to 6 Å on each side of the interface, and the same atoms of each slab alone, for up to three pairs of endings. The values are those of the pair with the highest work of separation less the cost of its two cuts, which is the potential's less what the bare slabs gain in DFT. Band edges are those of the unstrained bulk crystals in HSE06, plus any spin–orbit shift from r²SCAN in VASP, lined up by the atoms' potentials in each slab's middle, and followed to the interface along any field there.", "check_against_measurements": {"summary": "The barriers were compared with published measurements on 249 pairs, whatever face was measured and with a pair's two barriers related by its measured gap, and were 0.45 eV off for electrons and 0.53 for holes (root mean square), with the largest misses on wide gaps. Their differences between two substrates under one metal beat predicting none, though for electrons only narrowly without the gaps of over 5 eV, but those between two metals on one substrate didn't: they were 0.44 eV off against 0.38, though 70% of those measured at 0.2 eV or more had the right sign. The works were compared with those of 62 pairs, mostly from liquid drops on ceramics or glass and then raised by 28% (the median by which the solid metals' calculated surface energies exceed their liquids' measured surface tensions), and were 0.76 J/m² too high on average, most of all on nitrides, SiC and diamond, and their differences were worse than predicting none (1.04 against 0.54 J/m²). The dipole is unchecked. Where two metals' barriers were calculated to differ by 0.65 eV or more, the measured difference was typically a third of that, so a ranking of metals is the calculation's, and may not hold in real contacts. The 25 electron barriers that were calculated at 0.6 eV or less, with 1.5 eV or more for holes, were 0.5 eV too low on average. About a fifth of the library was added after this comparison: most of its magnets, ordered alloys and semimetals, every crystal of over 24 atoms, and those with Pr, Nd or a noble gas. Eleven electron barriers with those metals, seven of them Cr's, were then 0.77 eV off, or 0.43 without Cr on BN, which was 2.2 eV too low. Three more were stopped unfinished.", "properties": {"electron barrier": {"bar": "missed, with an error in a change of substrate of 0.63 eV, against a bar of 0.40 and 1.31 for predicting no change", "least_change_taken_as_resolved": "0.65 eV"}, "hole barrier": {"bar": "missed, with an error in a change of substrate of 0.80 eV, against a bar of 0.40 and 1.71 for predicting no change", "least_change_taken_as_resolved": "0.8 eV"}}, "failed": {"a barrier's change between two metals on one substrate": "an error of 0.44 eV, against a bar of 0.40 and 0.38 for predicting no change", "work of separation": "an error in a change of 1.04 J/m², against a bar of 0.45 and 0.54 for predicting no change"}}, "known_limit": "Against measurements of liquid metals on crystals with a gap, this method's works of separation did worse than predicting no change. They are those of ideal, clean faces, and can be many times the measured ones, above all on diamond, SiC and nitrides. Our DFT code often warns that a k-mesh, which is shifted off Γ, lacks the crystal's symmetry. For 107 bulk crystals with that warning, the HSE06 gaps were within 0.1 eV of VASP's. Its effect on the slabs is untested.", "warnings": ["Nothing tests how far the two crystals would react in time, or whether this interface could be grown. Other faces, endings or oxygen contents can give very different values."], "caution": "Some of these results are doubtful; see the notes after them.", "substrate": {"formula": "CaPtF6", "space_group": "R-3", "lattice_lengths_A": [5.068, 5.068, 14.946], "face": "(01-12)", "cells_in_the_ending": 1, "outer_planes_before_relaxing": "F, F₂ at 1.1 Å, CaPt at 1.7 Å, F₂ at 2.4 Å", "on_the_relaxed_bare_face": "each element's outermost atom lies at a depth of 0.0 Å for F, 1.7 Å for Pt and 1.8 Å for Ca", "hse06_gap_eV": 4.65, "r2scan_rvv10_gap_without_spin_orbit_coupling_eV": 3.16, "spin_orbit_coupling_included": true, "bare_ionisation_energy_eV": 9.24, "bare_electron_affinity_eV": 4.6}, "film": {"formula": "C", "space_group": "P6_3/mmc", "lattice_lengths_A": [2.456, 2.456, 6.64], "face": "(0001)", "cells_in_the_ending": 1, "outer_planes_before_relaxing": "C₂, C₂ at 3.3 Å", "note": "The lattice lengths are the unstrained crystal's, and the bare levels the strained film's.", "bare_work_function_eV": 4.54}, "fit": "16 cells of C(0001) on 3 of CaPtF₆(01-12), with [11-20] along [2-1-10], in 87.8 Å² and 248 atoms; the film is strained by +3.2% and +1.9% in the plane and +0.4% along its normal", "values": {"electron_barrier_eV": 0.66, "hole_barrier_eV": 3.99, "work_of_separation_J_per_m2": 0.2, "shortest_distance_across_A": 2.76, "interface_dipole_eV": -0.72}, "standard_errors": {"electron_barrier_eV": 0.2, "hole_barrier_eV": 0.2, "interface_dipole_eV": 0.2}, "definitions": {"electron_barrier_eV": "The substrate's conduction edge less the Fermi level.", "hole_barrier_eV": "The Fermi level less the substrate's valence edge.", "work_of_separation_J_per_m2": "The energy to part the interface into two relaxed slabs, with the film still strained.", "shortest_distance_across_A": "The shortest distance between an atom of the substrate and one of the film.", "interface_dipole_eV": "How far joining raises the film's levels against the substrate's, from where a common vacuum level puts them.", "standard_errors": "Rough allowances for tied endings, a field in a slab, charge in r²SCAN's bands or a semimetal's gap on the k-mesh. They aren't statistical, and leave out the method's own error."}, "search": ["the learned potential PET-MAD, with D3's dispersion, relaxed 32 placings, and has a work of separation of 0.31 J/m² for this one", "CaPtF₆ ends, before relaxing and in one cell of its face, in F, F₂ at 1.1 Å, CaPt at 1.7 Å, F₂ at 2.4 Å", "C ends, before relaxing and in one cell of its face, in C₂, C₂ at 3.3 Å"], "other_endings": [], "bonding": "shortest distance across 2.76 Å (C–F, the film's atom first); contacts within 1.17 times their covalent radii and 0.7 Å of both atoms' shortest: none", "structure": {"cell_A": [[5.068, 0.0, 0.0], [0.0, 17.332, 0.0], [0.0, 0.0, 46.08]], "symbols": "F F F Ca Pt F F F F F F Ca Pt F F F F F F Ca Pt F F F F F F Ca Pt F F F F F F Ca Pt F F F F F F Ca Pt F F F F F F Ca Pt F F F F F F Ca Pt F F F F F F Ca Pt F F F F F F Ca Pt F F F F F F Ca Pt F F F F F F Ca Pt F F F F F F Ca Pt F F F F F F Ca Pt F F F F F F Ca Pt F F F C C C C C C C C C C C C C C C C C C C C C C C C C C C C C C C C C C C C C C C C C C C C C C C C C C C C C C C C C C C C C C C C C C C C C C C C C C C C C C C C C C C C C C C C C C C C C C C C C C C C C C C C C C C C C C C C C C C C C C C C C C C C C C C C", "substrate_atoms": 120, "positions_from_the_learned_potential_A": [[3.46, 0.22, 7.09], [1.07, 0.81, 8.16], [1.88, 3.91, 8.1], [0.14, 2.68, 8.88], [2.62, 5.6, 8.75], [3.35, 1.51, 9.39], [4.18, 4.61, 9.33], [1.78, 5.18, 10.49], [0.89, 2.33, 10.91], [3.52, 2.97, 11.95], [4.36, 0.3, 11.99], [2.53, 4.89, 12.61], [0.0, 2.0, 12.61], [0.71, 3.7, 13.23], [1.56, 1.04, 13.27], [4.21, 1.67, 14.33], [3.39, 4.55, 14.68], [0.97, 5.18, 15.74], [1.83, 2.52, 15.78], [0.0, 1.33, 16.4], [2.53, 4.22, 16.4], [3.24, 0.15, 17.01], [4.1, 3.27, 17.06], [1.68, 3.89, 18.11], [0.86, 1.0, 18.46], [3.5, 1.62, 19.52], [4.36, 4.74, 19.56], [2.55, 3.55, 20.2], [5.06, 0.66, 20.16], [0.71, 2.36, 20.81], [1.5, 5.45, 20.88], [4.12, 0.34, 21.84], [3.38, 3.25, 22.35], [1.04, 3.71, 23.62], [1.85, 1.04, 23.46], [5.01, 17.16, 23.74], [2.63, 2.71, 24.11], [3.41, 4.36, 24.82], [4.2, 1.69, 24.65], [1.87, 2.25, 25.81], [3.46, 6.0, 7.09], [1.07, 6.59, 8.16], [1.88, 9.69, 8.1], [0.14, 8.46, 8.88], [2.62, 11.38, 8.75], [3.35, 7.29, 9.39], [4.18, 10.38, 9.33], [1.78, 10.96, 10.49], [0.89, 8.1, 10.91], [3.52, 8.74, 11.95], [4.36, 6.08, 11.99], [2.53, 10.67, 12.61], [0.0, 7.78, 12.61], [0.71, 9.48, 13.23], [1.56, 6.82, 13.27], [4.21, 7.44, 14.33], [3.39, 10.33, 14.68], [0.97, 10.95, 15.74], [1.83, 8.29, 15.78], [0.0, 7.11, 16.4], [2.53, 10.0, 16.4], [3.24, 5.93, 17.01], [4.1, 9.04, 17.06], [1.68, 9.67, 18.11], [0.86, 6.78, 18.46], [3.5, 7.4, 19.52], [4.36, 10.52, 19.56], [2.55, 9.32, 20.2], [5.06, 6.44, 20.16], [0.71, 8.13, 20.8], [1.5, 11.22, 20.88], [4.13, 6.12, 21.84], [3.39, 8.99, 22.34], [1.04, 9.5, 23.57], [1.84, 6.82, 23.46], [5.0, 5.61, 23.75], [2.61, 8.49, 24.1], [3.39, 10.15, 24.78], [4.17, 7.47, 24.66], [1.82, 8.08, 25.79], [3.46, 11.77, 7.09], [1.07, 12.36, 8.16], [1.88, 15.47, 8.1], [0.14, 14.24, 8.88], [2.62, 17.16, 8.75], [3.35, 13.06, 9.39], [4.18, 16.16, 9.33], [1.78, 16.74, 10.49], [0.89, 13.88, 10.91], [3.52, 14.52, 11.95], [4.36, 11.86, 11.99], [2.53, 16.44, 12.61], [0.0, 13.55, 12.61], [0.71, 15.26, 13.23], [1.56, 12.6, 13.27], [4.21, 13.22, 14.33], [3.39, 16.11, 14.68], [0.97, 16.73, 15.74], [1.83, 14.07, 15.78], [0.0, 12.89, 16.4], [2.53, 15.78, 16.4], [3.24, 11.7, 17.01], [4.1, 14.82, 17.06], [1.68, 15.44, 18.11], [0.86, 12.55, 18.46], [3.5, 13.18, 19.52], [4.36, 16.29, 19.56], [2.55, 15.1, 20.2], [5.06, 12.22, 20.16], [0.72, 13.91, 20.8], [1.51, 17.0, 20.88], [4.13, 11.89, 21.84], [3.4, 14.8, 22.36], [1.04, 15.26, 23.57], [1.85, 12.6, 23.43], [5.02, 11.4, 23.75], [2.61, 14.26, 24.1], [3.39, 15.92, 24.81], [4.18, 13.25, 24.67], [1.83, 13.77, 25.78], [2.82, 9.59, 38.99], [2.82, 11.04, 38.99], [2.85, 9.55, 35.44], [4.11, 10.27, 35.44], [2.81, 9.61, 31.91], [2.81, 11.06, 31.91], [2.75, 9.64, 28.36], [4.02, 10.36, 28.35], [1.56, 11.76, 38.99], [1.56, 13.2, 38.99], [1.58, 11.72, 35.44], [2.85, 12.44, 35.44], [1.54, 11.78, 31.91], [1.54, 13.22, 31.91], [1.48, 11.8, 28.35], [2.75, 12.52, 28.36], [0.29, 9.59, 38.99], [0.29, 11.04, 38.99], [0.31, 9.55, 35.44], [1.58, 10.27, 35.44], [0.27, 9.61, 31.92], [0.27, 11.06, 31.91], [0.21, 9.64, 28.35], [1.48, 10.36, 28.35], [4.09, 11.76, 38.99], [4.09, 13.2, 38.99], [4.11, 11.72, 35.44], [0.31, 12.44, 35.44], [4.07, 11.78, 31.91], [4.08, 13.23, 31.91], [4.02, 11.8, 28.35], [0.22, 12.52, 28.36], [2.82, 13.93, 38.99], [2.82, 15.37, 38.99], [2.85, 13.88, 35.44], [4.11, 14.6, 35.44], [2.81, 13.95, 31.91], [2.81, 15.39, 31.91], [2.75, 13.97, 28.37], [4.02, 14.69, 28.36], [1.56, 16.09, 38.99], [1.56, 0.21, 38.99], [1.58, 16.05, 35.44], [2.85, 16.77, 35.44], [1.55, 16.11, 31.92], [1.54, 0.23, 31.92], [1.48, 16.14, 28.37], [2.75, 16.86, 28.36], [0.29, 13.93, 38.99], [0.29, 15.37, 38.99], [0.31, 13.88, 35.44], [1.58, 14.6, 35.44], [0.28, 13.95, 31.91], [0.28, 15.39, 31.92], [0.22, 13.97, 28.36], [1.49, 14.69, 28.37], [4.09, 16.09, 38.99], [4.09, 0.21, 38.99], [4.11, 16.05, 35.44], [0.31, 16.77, 35.44], [4.08, 16.11, 31.92], [4.08, 0.22, 31.92], [4.02, 16.14, 28.36], [0.22, 16.86, 28.37], [2.82, 0.93, 38.99], [2.82, 2.37, 38.99], [2.85, 0.88, 35.44], [4.11, 1.6, 35.44], [2.81, 0.95, 31.91], [2.81, 2.39, 31.92], [2.75, 0.97, 28.37], [4.02, 1.69, 28.37], [1.56, 3.09, 38.99], [1.56, 4.54, 38.99], [1.58, 3.05, 35.44], [2.85, 3.77, 35.44], [1.54, 3.11, 31.92], [1.55, 4.56, 31.92], [1.48, 3.14, 28.38], [2.75, 3.86, 28.37], [0.29, 0.93, 38.99], [0.29, 2.37, 38.99], [0.31, 0.88, 35.44], [1.58, 1.6, 35.44], [0.28, 0.95, 31.91], [0.28, 2.39, 31.92], [0.22, 0.97, 28.37], [1.49, 1.69, 28.38], [4.09, 3.09, 38.99], [4.09, 4.54, 38.99], [4.11, 3.05, 35.44], [0.31, 3.77, 35.44], [4.08, 3.11, 31.91], [4.08, 4.56, 31.91], [4.02, 3.14, 28.36], [0.22, 3.86, 28.37], [2.82, 5.26, 38.99], [2.82, 6.7, 38.99], [2.85, 5.22, 35.44], [4.11, 5.94, 35.44], [2.81, 5.28, 31.92], [2.81, 6.73, 31.92], [2.75, 5.3, 28.37], [4.01, 6.02, 28.36], [1.56, 7.43, 38.99], [1.56, 8.87, 38.99], [1.58, 7.38, 35.44], [2.85, 8.1, 35.44], [1.55, 7.45, 31.91], [1.54, 8.89, 31.92], [1.48, 7.47, 28.38], [2.75, 8.19, 28.37], [0.29, 5.26, 38.99], [0.29, 6.7, 38.99], [0.31, 5.22, 35.44], [1.58, 5.94, 35.44], [0.28, 5.28, 31.91], [0.28, 6.73, 31.91], [0.21, 5.31, 28.37], [1.48, 6.03, 28.37], [4.09, 7.43, 38.99], [4.09, 8.87, 38.99], [4.11, 7.38, 35.44], [0.31, 8.1, 35.44], [4.08, 7.45, 31.91], [4.08, 8.89, 31.91], [4.01, 7.47, 28.36], [0.21, 8.19, 28.37]], "relaxed_positions_A": [[3.46, 0.22, 7.09], [1.07, 0.81, 8.16], [1.88, 3.91, 8.1], [0.14, 2.68, 8.88], [2.62, 5.6, 8.75], [3.35, 1.51, 9.39], [4.18, 4.61, 9.33], [1.78, 5.18, 10.49], [0.89, 2.33, 10.91], [3.52, 2.97, 11.95], [4.36, 0.3, 11.99], [2.53, 4.89, 12.61], [0.0, 2.0, 12.61], [0.71, 3.7, 13.23], [1.56, 1.04, 13.27], [4.21, 1.67, 14.33], [3.39, 4.55, 14.68], [0.97, 5.18, 15.74], [1.83, 2.52, 15.78], [0.0, 1.33, 16.4], [2.53, 4.22, 16.4], [3.24, 0.15, 17.01], [4.1, 3.27, 17.06], [1.68, 3.89, 18.11], [0.86, 1.0, 18.46], [3.5, 1.62, 19.52], [4.36, 4.74, 19.56], [2.54, 3.55, 20.19], [5.06, 0.67, 20.17], [0.7, 2.37, 20.78], [1.54, 5.47, 20.83], [4.18, 0.34, 21.87], [3.32, 3.26, 22.29], [0.9, 3.84, 23.43], [1.71, 1.15, 23.36], [4.93, 17.28, 23.9], [2.45, 2.82, 24.01], [3.19, 4.5, 24.7], [4.0, 1.83, 24.62], [1.58, 2.4, 25.65], [3.46, 6.0, 7.09], [1.07, 6.59, 8.16], [1.88, 9.69, 8.1], [0.14, 8.46, 8.88], [2.62, 11.38, 8.75], [3.35, 7.29, 9.39], [4.18, 10.38, 9.33], [1.78, 10.96, 10.49], [0.89, 8.1, 10.91], [3.52, 8.74, 11.95], [4.36, 6.08, 11.99], [2.53, 10.67, 12.61], [0.0, 7.78, 12.61], [0.71, 9.48, 13.23], [1.56, 6.82, 13.27], [4.21, 7.44, 14.33], [3.39, 10.33, 14.68], [0.97, 10.95, 15.74], [1.83, 8.29, 15.78], [0.0, 7.11, 16.4], [2.53, 10.0, 16.4], [3.24, 5.93, 17.01], [4.1, 9.04, 17.06], [1.68, 9.67, 18.11], [0.86, 6.78, 18.46], [3.5, 7.4, 19.52], [4.36, 10.52, 19.56], [2.54, 9.33, 20.19], [5.06, 6.44, 20.16], [0.7, 8.14, 20.78], [1.54, 11.25, 20.82], [4.18, 6.12, 21.87], [3.32, 9.04, 22.3], [0.89, 9.62, 23.41], [1.71, 6.93, 23.35], [4.93, 5.74, 23.9], [2.44, 8.61, 24.01], [3.18, 10.28, 24.69], [3.98, 7.61, 24.63], [1.55, 8.19, 25.64], [3.46, 11.77, 7.09], [1.07, 12.36, 8.16], [1.88, 15.47, 8.1], [0.14, 14.24, 8.88], [2.62, 17.16, 8.75], [3.35, 13.06, 9.39], [4.18, 16.16, 9.33], [1.78, 16.74, 10.49], [0.89, 13.88, 10.91], [3.52, 14.52, 11.95], [4.36, 11.86, 11.99], [2.53, 16.44, 12.61], [0.0, 13.55, 12.61], [0.71, 15.26, 13.23], [1.56, 12.6, 13.27], [4.21, 13.22, 14.33], [3.39, 16.11, 14.68], [0.97, 16.73, 15.74], [1.83, 14.07, 15.78], [0.0, 12.89, 16.4], [2.53, 15.78, 16.4], [3.24, 11.7, 17.01], [4.1, 14.82, 17.06], [1.68, 15.44, 18.11], [0.86, 12.55, 18.46], [3.5, 13.18, 19.52], [4.36, 16.29, 19.56], [2.54, 15.1, 20.19], [5.06, 12.22, 20.16], [0.7, 13.92, 20.78], [1.54, 17.03, 20.83], [4.18, 11.9, 21.87], [3.32, 14.82, 22.3], [0.9, 15.39, 23.4], [1.7, 12.7, 23.33], [4.93, 11.52, 23.91], [2.43, 14.37, 24.0], [3.18, 16.05, 24.69], [3.98, 13.38, 24.63], [1.52, 13.95, 25.62], [2.78, 9.6, 38.67], [2.78, 11.04, 38.67], [2.8, 9.55, 35.12], [4.06, 10.28, 35.12], [2.79, 9.65, 31.71], [2.79, 11.1, 31.71], [2.77, 9.6, 28.29], [4.04, 10.31, 28.29], [1.51, 11.76, 38.67], [1.51, 13.21, 38.67], [1.53, 11.72, 35.12], [2.8, 12.44, 35.12], [1.52, 11.82, 31.71], [1.52, 13.26, 31.71], [1.51, 11.77, 28.29], [2.77, 12.48, 28.29], [0.24, 9.6, 38.67], [0.24, 11.04, 38.67], [0.26, 9.55, 35.12], [1.53, 10.28, 35.12], [0.26, 9.65, 31.71], [0.25, 11.09, 31.71], [0.24, 9.59, 28.29], [1.51, 10.32, 28.29], [4.04, 11.76, 38.67], [4.04, 13.21, 38.67], [4.06, 11.72, 35.12], [0.26, 12.44, 35.12], [4.06, 11.82, 31.71], [4.05, 13.27, 31.71], [4.04, 11.76, 28.28], [0.24, 12.48, 28.28], [2.78, 13.93, 38.67], [2.78, 15.38, 38.67], [2.8, 13.89, 35.12], [4.06, 14.61, 35.12], [2.79, 13.99, 31.71], [2.79, 15.43, 31.71], [2.78, 13.93, 28.3], [4.05, 14.65, 28.3], [1.51, 16.1, 38.67], [1.51, 0.21, 38.67], [1.53, 16.05, 35.12], [2.8, 16.78, 35.12], [1.52, 16.15, 31.71], [1.52, 0.27, 31.71], [1.5, 16.09, 28.3], [2.77, 16.82, 28.3], [0.24, 13.93, 38.67], [0.24, 15.38, 38.67], [0.26, 13.89, 35.12], [1.53, 14.61, 35.12], [0.26, 13.98, 31.71], [0.25, 15.43, 31.71], [0.24, 13.93, 28.3], [1.51, 14.65, 28.31], [4.04, 16.1, 38.67], [4.04, 0.21, 38.67], [4.06, 16.05, 35.12], [0.26, 16.78, 35.12], [4.06, 16.15, 31.71], [4.05, 0.26, 31.71], [4.04, 16.09, 28.29], [0.24, 16.82, 28.29], [2.78, 0.93, 38.67], [2.78, 2.38, 38.67], [2.8, 0.89, 35.12], [4.06, 1.61, 35.12], [2.79, 0.99, 31.71], [2.79, 2.43, 31.71], [2.77, 0.93, 28.31], [4.04, 1.65, 28.3], [1.51, 3.1, 38.67], [1.51, 4.54, 38.67], [1.53, 3.05, 35.12], [2.8, 3.78, 35.12], [1.52, 3.15, 31.71], [1.52, 4.6, 31.71], [1.51, 3.1, 28.31], [2.78, 3.82, 28.3], [0.24, 0.93, 38.67], [0.24, 2.38, 38.67], [0.26, 0.89, 35.12], [1.53, 1.61, 35.12], [0.25, 0.98, 31.71], [0.25, 2.43, 31.71], [0.24, 0.93, 28.31], [1.51, 1.65, 28.31], [4.04, 3.1, 38.67], [4.04, 4.54, 38.67], [4.06, 3.05, 35.12], [0.26, 3.78, 35.12], [4.06, 3.15, 31.71], [4.06, 4.6, 31.71], [4.04, 3.1, 28.3], [0.24, 3.82, 28.3], [2.78, 5.27, 38.67], [2.78, 6.71, 38.67], [2.8, 5.22, 35.12], [4.06, 5.94, 35.12], [2.79, 5.32, 31.71], [2.79, 6.77, 31.71], [2.77, 5.26, 28.29], [4.04, 5.98, 28.29], [1.51, 7.43, 38.67], [1.51, 8.88, 38.67], [1.53, 7.39, 35.12], [2.8, 8.11, 35.12], [1.52, 7.48, 31.71], [1.52, 8.93, 31.71], [1.51, 7.43, 28.3], [2.78, 8.15, 28.3], [0.24, 5.27, 38.67], [0.24, 6.71, 38.67], [0.26, 5.22, 35.12], [1.53, 5.94, 35.12], [0.26, 5.32, 31.71], [0.26, 6.76, 31.71], [0.24, 5.26, 28.3], [1.5, 5.99, 28.3], [4.04, 7.43, 38.67], [4.04, 8.88, 38.67], [4.06, 7.39, 35.12], [0.26, 8.11, 35.12], [4.06, 7.48, 31.71], [4.06, 8.93, 31.71], [4.04, 7.43, 28.3], [0.24, 8.15, 28.3]], "largest_force_eV_per_A": 0.157}, "notes_on_the_results": {"warnings": ["The Fermi level has reached r²SCAN's own conduction band, whose carriers hold it back, so the barriers are less sure. The edges are read just behind the relaxed atoms.", "C has few states at its Fermi level, which its faces, strain or doping can therefore move, and it's calculated without spin–orbit coupling. On this k-mesh its slab shows a gap of 0.40 eV, within which that level is unsure, and the standard errors allow half of it."]}, "run_times": ["structure search with the learned potential PET-MAD and D3 (248 atoms): 784 s on 16 vCPUs (Intel Xeon).", "r²SCAN+rVV10 potentials and edges of a bulk crystal in our DFT code (8 atoms): 10 s on 16 vCPUs (Intel Xeon).", "HSE06 band edges of a bulk crystal in our DFT code (8 atoms): 7 s on 16 vCPUs (AMD EPYC).", "r²SCAN+rVV10 relaxation of a slab in our DFT code, 4 runs (120 to 248 atoms): 163 to 3,826 s each on 16 vCPUs (AMD EPYC).", "r²SCAN+rVV10 single point of a slab in our DFT code (248 atoms): 501 s on 60 vCPUs (AMD EPYC).", "r²SCAN+rVV10 single point of a slab in our DFT code, 2 runs (120 to 128 atoms): 112 to 237 s each on 16 vCPUs (AMD EPYC)."]}